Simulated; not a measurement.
{"series": "Co clusters on bare Si₀.₅Ge₀.₅(100), with buckled dimers (p(2×2))", "what_changes": "the number of atoms", "about": "These values are gathered from the members' own records, and the series may have further members that aren't given here. A pair of members is compared in the methods that have both. The methods disagree on it if two put it in opposite orders, each by more than any stated margin, and it's otherwise too close to tell if one is within that margin. Signs are counted likewise. A percentage is null where the mean size is within the margin. Agreement between methods doesn't show that they're right.", "quantities": [{"quantity": "energy per atom over the bulk metal, in eV", "methods_and_checks": ["Slab DFT in our DFT code, on the lowest flat and heaped clusters that a search with learned potentials and DFT found. Each semilocal method relaxed those, and any hybrid's or VASP's values are single points. A positive binding is a gain. One that breaks or much stretches a bond of the slab counts as reacted, and is used only where no other was found, or where most clusters react. A cluster is heaped if an atom sits on top of others, or stands over 1.2 Å above one and clearly further from the slab, so an upright one counts. Any other is called flat, and can be tilted, puckered or even three-dimensional. Either may be a saddle. This method missed our own marks against measurements. In r²SCAN+rVV10, dimers' binding on metals had a median error of 47% (0.09 eV; always guessing the measured median gives 34%), too strong in 6 of 14, with the right sign in 10 of 11 changes over 0.1 eV. Lone atoms' binding, nearly all on metals, had a median error of 26% (0.53 eV; always guessing the measured median gives 15%), too strong in 21 of 26, with the right sign in 48 of 62 changes over 0.1 eV. Whether the flat cluster of six is the lower gave the observed wetting in 50 of 59 pairs, and wrongly said 'wets' in 9 and 'does not wet' in 0, while guessing that metals alone are wetted gets 50. No nitride, silica or passivated face was among these. The search can miss a form's lowest cluster, and the slab, its mesh or a sheet's cell can be too small. A search of twice the effort from another seed, on 25 random pairs whose surface mostly stays intact, ended over 0.1 eV lower for 8 of 129 structures and as much higher for 1 (by at most 1.2 eV, or 11% of that one's binding against free atoms). It found 6 forms that the first hadn't, and missed 3. With a denser mesh (and a metal one layer thicker) or a wider sheet, the binding per atom of 12 clusters of four against free atoms moved by at most 0.09 eV (2%). Heaped less flat moved by at most 0.11 eV (10% of its mean size), but for one case whose new search missed the lowest heap, by 2.0 eV."], "members": [{"member": "2 atoms", "note": "The surface reacts, and a lower structure may well have been missed.", "r²SCAN+rVV10": 0.37, "PBEsol": -0.14, "rev-vdW-DF2": 0.15}, {"member": "3 atoms", "note": "The surface reacts, and a lower structure may well have been missed.", "r²SCAN+rVV10": 0.58, "PBEsol": 0.15, "rev-vdW-DF2": 0.42}], "agreement": {"margin": 0.04, "all methods": {"on_each_member's_sign": {"agree": 1, "disagree": 1}, "on_each_pair's_order": {"agree": 1, "disagree": 0}}, "PBEsol against r²SCAN+rVV10": {"on_each_member's_sign": {"agree": 1, "disagree": 1}, "on_each_pair's_order": {"agree": 1, "disagree": 0}, "mean_difference": -0.47, "mean_absolute_difference_as_percent_of_the_mean_size": 98.9, "mean_absolute_difference_in_changes_between_members_as_percent_of_their_mean_size": 38.1}, "rev-vdW-DF2 against r²SCAN+rVV10": {"on_each_member's_sign": {"agree": 2, "disagree": 0}, "on_each_pair's_order": {"agree": 1, "disagree": 0}, "mean_difference": -0.19, "mean_absolute_difference_as_percent_of_the_mean_size": 40.0, "mean_absolute_difference_in_changes_between_members_as_percent_of_their_mean_size": 28.6}}}]}